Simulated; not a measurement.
{"film": "amorphous In–Zn oxide (In:Zn = 1:5)", "defect": "a doubly ionised oxygen vacancy", "series": "Oxygen vacancies in whole cells of amorphous In–Ga–Zn oxides, from film to film", "method": "Plane-wave PAW DFT in our DFT code, at the one k-point (¼, ¼, ¼) and at the film's own fixed lattice. r²SCAN found the structures, with the middle of a smooth cutoff at 330 eV in the searches and then at 540 eV. HSE06, DD-PBE0 and HISS are single points at those structures, at 510 eV. DD-PBE0 has 1/ε∞ = 0.253 of exact exchange, by the film's calculated ε∞, and HISS is a double range-separated hybrid. An even number of electrons was relaxed without spin, and then tested for a lower magnetic state in r²SCAN, but not in the hybrids. \"HSE06, relaxed\" has each structure converged again in HSE06. The search alone was at the k-point (½, ½, ½). A site is named by the metals about its O in the perfect film. A vacancy's site is the O's place that is left over when all O are matched to those by the least movement. The vacancy was relaxed at every O, and again with each near O halfway into it. Further starts came from a learned potential, which relaxed nine hard shakes at every O, and annealed the 16 lowest sites for 16 ps at up to 900 K. The neutral vacancy was relaxed at every O and about the lowest ionised forms, with metals drawn together, but had no anneal of its own, which may raise the level. A neutral form counts only if it keeps its electrons, though one that gives them to the conduction band may lie lower. A minimum or a hop wasn't kept if its atoms that move over 0.5 Å (16 or more, for a neutral form) form a chain across the cell, and so join their own images. A glass can relax for good when it's disturbed. So at low or limiting minima the defect was undone and the film relaxed, and any gain of over 0.05 eV was added back there, and at each minimum that is nearer to that film than to the first. That test can miss a gain, so a low site may still owe some of its depth to one. It can also find a gain that a form hadn't taken, which puts that form too high. A vacancy's O was put back in its own place and in other holes, 24 of them for the lowest sites. Hops between those minima were then tried in rounds, the likeliest to carry the flow first, by nudged elastic bands, and each saddle was converged and relaxed down both sides. It gets the lesser of their gains, and lies no lower than either. A converged elastic band also joins its own ends, at its top, and a low one that failed to was run longer, with twice the images. A band can step over a narrow saddle or a gain, or pass through a minimum or a hop that spans the cell, and so may join its ends too low. A minimum's chain across the cell was counted from the first film. But once the search had ended, up to two refused minima of charge +2 were tested further, if they lay over 0.05 eV under the lowest and had no chain as counted from a film that had relaxed for good. Each was kept if it stayed that low after more tests for a gain, and also after allowing for its change against plain vacancies in a cell four times as large. A gain that those tests found was also added back at any kept minimum that is nearer to its film than to every earlier one. The long-range barrier is the top of the lowest way that was found from a site to its own periodic image, over the cell's lowest site, without the zero-point energy. The diffusivity D is that of one defect in equilibrium on the whole periodic network, as the mean of three axes. The search aims at the lowest way in any direction, so D is often that of one channel, which repeats from cell to cell. Rates are from harmonic transition-state theory with quantum modes and no thermal expansion, times Skodje and Truhlar's tunnelling factor for a parabolic barrier. A prefactor is one saddle's rate divided by exp(−barrier/kT), so it includes the zero-point energy, which the barrier leaves out. Every method's rate has r²SCAN's prefactor, in which any other mode within 15 cm⁻¹ of zero counts as 15. The modes are the whole cell's, at the search's settings. A site's share of the time includes its vibrations' free energy, and a rate from the lowest site counts only for that site's share. Only the sites and saddles that matter most were converged at 540 eV, and have their own hybrids and modes. The rest keep the search's energies, moved as those moved on average, though a hybrid can reorder them by a few tenths of an eV. A linear fit of ours, of the hybrids' energies to interatomic distances, then picked any further minima of charge +2 that a hybrid might put under the lowest, and up to three of those were converged too. One was passed over if it lay in another relaxed film, or if its own or a neighbour's undoing showed a gain in r²SCAN, or by that fit one of over half its depth in a hybrid. No value is the fit's. It also picked saddles to converge, where their assumed heights made a hybrid's way across seem too low or too high. A step's free energy is never taken as lower than that of either end. Where unconverged minima more than halved D in that way, the weightiest were converged too. A missed hop would make D too low, and a missed deeper site too high. A real film also has rarer and deeper sites than one cell, and other defects that trap, so fewer defects should move more slowly there. A formation energy has the Fermi level at the same method's conduction edge, with the atoms at rest, counts O from ½O₂ and H from ½H₂, and has Kumagai and Oba's correction for a charge's images, as the mean over the cell's converged structures at that charge. The level is the Fermi level at which the lowest forms that were found at the two charges tie, wherever they lie in the cell. It's counted from that edge, so one in the gap is negative. D is the vacancy's, as the net flow of O that it carries, and not a tracer's. D at the edge is for the Fermi level at the conduction edge, if the ionised vacancy freely becomes the cell's lowest neutral one, which is assumed not to move. That one's hops would raise it, and a lower neutral form would lower it. It leaves out the charge +1, and the change in vibrations between those two. In, Ga and Zn count as bonded to O within 2.65, 2.35 and 2.5 Å, and to H within 2.45, 2.2 and 2.25. A bond to O is broken or made if it passes that by 0.15 Å on both sides.", "film's_making": "The film is modelled by 6 cubic, periodic and stoichiometric cells of 150 atoms, with no surface and no hydrogen of their own. A learned potential cooled each from a melt, at 30 K/ps from 1,900 to 700 K, at no pressure. Most compositions were cooled more slowly, but those like this one then tend to crystallise. 2 more of this film's cells were dropped for beginning to crystallise. r²SCAN relaxed the cells to zero pressure, though a cube keeps a shear stress of about 1 GPa, and aged them: it put a vacancy (neutral, and +2) or a proton at each O, or a hydride beside each metal atom, relaxed, undid that and relaxed again, and kept any form that was over 0.04 eV lower with no O–O or metal–metal bond. A wider search can still find lower ones. A sputtered or ALD film isn't made so, and its structure may differ.", "known_errors": "An ionised vacancy's change fills much of so small a cell, so one cell's figures are rough. In six cells of different compositions, r²SCAN's search went on with more starts at every O, about 65% more hops and a longer anneal at 1,000 K. That found a lower way across in three, by 0.10 to 0.32 eV, and moved the barrier by 0.13 eV (root mean square; 9%) and D at 300 °C by 0.9 of a decade. In 12 cells the lowest site and the two weightiest saddles were converged again in a cell eight times as large, in r²SCAN at the lower cutoff and with no new search. The heights of 19 saddles moved by 0.27 eV (root mean square; 19% of the mean barrier), and by up to 0.8, while 5 didn't converge. None of those cells was of lowered density. A minimum that is nearer to several relaxed films than to the first takes the greatest of their gains, which may be too much. At the search's own sites every method takes r²SCAN's gain, which the lowest has in about a third of the cells. Some of a site's depth in a hybrid may be a gain of the film's that r²SCAN lacks. The remaining tests were of single hops in such films. At the full cutoff and with opposite finite differences, 12 hops' r²SCAN prefactors moved by 0.08 of a decade (root mean square; 20%), but the harmonic approximation itself wasn't tested. At the same structures, 31 r²SCAN barriers differed in VASP by 0.05 eV (root mean square; 6%). Against the RPA at the same structures, 36 barriers of defects with H were on average 12% lower in r²SCAN, and 7 to 8% in HSE06 and DD-PBE0, while HISS's scattered by 12%. For 24 of bare vacancies, the root mean square difference was 5% in HSE06 and DD-PBE0, 10% in r²SCAN and 14% in HISS.", "lab_check": "We found no measured barrier or rate that is known to be this defect's, so these values are unchecked. Models of films' anneals and transistors' drift that were built on like calculations have missed their tests against measurements.", "cell": {"name": "cell 5", "atoms": "In12 Zn60 O78", "side_Å": 12.18, "film's_density_g/cm³": 5.92, "defects_per_cm³": "6e+20"}, "search": "608 relaxations and 675 tried hops gave 554 minima and 354 saddles that were kept. Of those, 10 sites and 10 tops were converged at 540 eV and kept, which in r²SCAN at 300 °C have 98% of the defect's time and 11% of the resistance. The main ones are given.", "lowest_sites": [{"site": "O 134 (InZn2)", "film's_change": {"furthest_move": "O by 1.53 Å", "move_over_0.5_Å": "6 O and 4 Zn", "bonds_broken": "1 In–O and 5 Zn–O", "bonds_made": "2 In–O and 6 Zn–O"}, "over_the_lowest_eV": {"r²SCAN": 0.0, "HSE06": 0.0, "DD-PBE0": 0.0, "HISS": 0.01, "HSE06, relaxed": 0.0}, "share_of_the_defect's_time_in_r²SCAN": {"100 °C": "94%", "400 °C": "57%"}}, {"site": "O 134 (InZn2)", "film's_change": {"furthest_move": "O by 1.56 Å", "move_over_0.5_Å": "6 O and 4 Zn", "bonds_broken": "1 In–O and 5 Zn–O", "bonds_made": "2 In–O and 6 Zn–O"}, "over_the_lowest_eV": {"r²SCAN": 0.09, "HSE06": 0.06, "DD-PBE0": 0.06, "HISS": 0.0, "HSE06, relaxed": 0.05}, "share_of_the_defect's_time_in_r²SCAN": {"100 °C": "2%", "400 °C": "4%"}}], "lowest_way_across_in_r²SCAN": {"steps": 31, "sites": "O 145 (InZn4), O 134 (InZn2), O 131 (InZn2), O 134 (InZn2), O 115 (In2Zn2), O 147 (In2Zn2), O 85 (In2Zn2), O 147 (In2Zn2), O 85 (In2Zn2), O 96 (In2Zn2), O 145 (InZn4)"}, "long-range_barrier_eV": {"r²SCAN": 1.33, "HSE06": 1.46, "DD-PBE0": 1.47, "HISS": 1.67, "HSE06, relaxed": 1.47}, "its_range_across_methods": {"eV": 0.34, "percent_of_their_mean": 23}, "that_barrier_plus_the_lowest_site's_formation_energy_eV": {"r²SCAN": 3.22, "HSE06": 3.59, "DD-PBE0": 4.24, "HISS": 4.78, "HSE06, relaxed": 3.63}, "plainly_relaxed_vacancies_over_the_lowest_site_in_r²SCAN_eV": {"least": 0.38, "median": 1.52}, "level_(+2/0)_between_the_lowest_forms,_from_the_conduction_edge_eV": {"r²SCAN": 0.3, "HSE06": 0.06, "DD-PBE0": -0.25, "HISS": -0.23, "HSE06, relaxed": 0.05}, "diffusivity": {"100 °C": {"log10_of_D_in_cm²/s": {"r²SCAN": -17.6, "HSE06": -18.6, "DD-PBE0": -18.6, "HISS": -21.3, "HSE06, relaxed": -18.6}, "range_in_decades": 3.7, "log10_of_D_at_the_edge": {"r²SCAN": -17.6, "HSE06": -18.6, "DD-PBE0": -25.3, "HISS": -26.7, "HSE06, relaxed": -18.6}}, "200 °C": {"log10_of_D_in_cm²/s": {"r²SCAN": -14.0, "HSE06": -14.7, "DD-PBE0": -14.7, "HISS": -16.9, "HSE06, relaxed": -14.7}, "range_in_decades": 2.9, "log10_of_D_at_the_edge": {"r²SCAN": -14.0, "HSE06": -14.7, "DD-PBE0": -19.9, "HISS": -20.9, "HSE06, relaxed": -14.7}}, "300 °C": {"log10_of_D_in_cm²/s": {"r²SCAN": -11.6, "HISS": -14.1}, "range_in_decades": 2.4, "log10_of_D_at_the_edge": {"r²SCAN": -11.6}}, "400 °C": {"log10_of_D_in_cm²/s": {"r²SCAN": -10.0, "HSE06": -10.4, "DD-PBE0": -10.4, "HISS": -12.1, "HSE06, relaxed": -10.4}, "range_in_decades": 2.0, "log10_of_D_at_the_edge": {"r²SCAN": -10.0, "HSE06": -10.5, "DD-PBE0": -13.9, "HISS": -14.5, "HSE06, relaxed": -10.5}}}, "Arrhenius_fit_of_D": {"activation_energy_eV": {"r²SCAN": 1.26, "HSE06": 1.35, "DD-PBE0": 1.36, "HISS": 1.54, "HSE06, relaxed": 1.36}, "log10_of_D0_in_cm²/s": {"r²SCAN": -0.5, "HSE06": -0.3, "DD-PBE0": -0.3, "HISS": -0.6, "HSE06, relaxed": -0.3}}, "notes": ["In the search, the defect was undone at 99 minima of charge +2, and gains of up to 0.08 eV were added back at 114 of all 554.", "Of the minima that held D down, 3 were converged and kept.", "At 1 of the converged sites and tops the run in relaxed HSE06 failed or moved away, so the HSE06 single point stands in, plus the others' mean change on relaxing."], "run_times": ["rough r²SCAN relaxations of a search, in our DFT code, 334 runs (150 atoms): 28 to 1,552 s each on 4 vCPUs (AMD EPYC, Intel Xeon).", "rough r²SCAN searches for saddles, from guesses or nudged elastic bands, with their descents, in our DFT code, 435 runs (149 atoms): 58 to 2,989 s each on 4 vCPUs (AMD EPYC, Intel Xeon).", "rough r²SCAN nudged elastic bands with twice the images, and their saddles and descents, in our DFT code, 2 runs (149 atoms): 492 to 958 s each on 8 vCPUs (AMD EPYC, Intel Xeon).", "r²SCAN relaxation and single point, in our DFT code, 10 runs (149 atoms): 158 to 397 s each on 8 vCPUs (AMD EPYC, Intel Xeon).", "single points in HSE06, DD-PBE0, HISS, with the search for lower states, in our DFT code, 20 runs (149 atoms): 34 to 63 s each on one H100.", "HSE06 relaxation and single point, in our DFT code, 10 runs (149 atoms): 18 to 31 s each on one H100.", "the whole cell's rough r²SCAN force constants, by finite differences, in our DFT code, 20 runs (149 atoms): 96 to 162 s each on one H100.", "r²SCAN saddle search and single point, in our DFT code, 10 runs (149 atoms): 205 to 1,043 s each on 8 vCPUs (AMD EPYC, Intel Xeon).", "HSE06 saddle search and single point, in our DFT code, 10 runs (149 atoms): 21 to 60 s each on one H100.", "the molecule O₂ in each method, in our DFT code (2 atoms): 44 s on one H200."]}